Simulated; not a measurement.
{"property": "local vibrational modes of a defect", "host": "zinc-blende GaP", "formula": "GaP", "defect": "Si on a site of Ga paired with Te on a site of P", "symbol": "Si_Ga–Te_P", "charge": "0", "space_group_of_the_host": "F-43m", "series": ["Local modes of Si on a site of Ga paired with another defect, in zinc-blende GaP", "Local modes of Si_Ga–Te_P in zinc-blende GaP, by charge", "Local modes of Si_Ga–Te_P(0) across hosts"], "method": "Every value is calculated by DFT, and not measured, in the plane-wave PAW program VASP 6.6.1, and is in the meta-GGA r²SCAN unless it's under another method's name. The cell has 64 sites, on the lattice of r²SCAN in our DFT code, with a shifted 2×2×2 k-mesh, a cutoff of 500 eV and the PAW files Ga_d_GW, P_GW, Si and Te_GW. Each run began with a rough one in PBEsol. The form and spin that it starts from were the lowest at this charge in HSE06, in a search of many sites, shapes and spins in our DFT code, on an earlier build, in which this charge is stable for some Fermi levels. That leaves out states whose carrier spreads into the host's bands. Such a search misses a lower form in about 4% of cases. r²SCAN relaxed that start, and moved the light atom (Si#1) by ±0.02 Å along three axes. The other force constants began as the perfect supercell's in r²SCAN, with guessed springs for new bonds. Those that a local mode needs were then calculated, by further moves along it, until at least 95% of it lay along calculated moves. That analysis is by our own code. To compare methods, r²SCAN, the screened hybrid HSE06 and the GGAs PBEsol and RPBE were each set to relax the defect in a cell of 64 sites with one k-point, and to move it there along the highest of those modes, up to three (only the highest of a degenerate set), allowing for a small change in their shape. All keep that one lattice. Each method's own would change its values. There is no dispersion term, spin–orbit coupling, temperature or zero-point expansion of the lattice.", "lab_check": "For modes of heavier atoms, r²SCAN passed a check against 45 measured lines in semiconductors, with none in an oxide. It found no mode for one. Its harmonic values of the rest were 2.0% off on average and 9% at worst, and its changes between defects in one host were 8% off, with the right sign in 269 of the 270 that were over 3%. HSE06 was about 2% off, and PBEsol and RPBE 3 to 4% too low. Over both H and heavier atoms, 45 isotope shifts were 4.6% off. Most of the measured lines were read in abstracts, reviews and tables, and no mode in a gap of the host's bands was among them.", "known_error": "No larger cell was tried in this host. In silicon, a cell of this size with this k-mesh mostly gave wavenumbers up to 3% lower than one of 216 sites, and another structure for H beside Pt or Ag. Harder PAW files at 950 eV changed 115 defects' modes by 0.5% on average and 7% at most. Moving every atom changed three defects' by at most 0.2%. A mode near a band's edge can count as local in one cell and not in another, and one can be missed if it's weakly localised, above all in a gap, or if it lies mostly on a displaced neighbour. Under 1,000 cm⁻¹ HSE06's values, which come from its forces, are now and then rough. ", "definitions": "A local mode here lies outside the perfect crystal's phonon bands (over 1% above their top, or in a gap and 2.5% clear of them), and has at least 30% of its kinetic energy on the light atoms and their neighbours. The defect's other atoms may have modes of their own, which are given apart, and only where they were calculated and lie over 2% above the bands. The point group is that of the atoms within about 3 Å of the defect, to 0.05 Å. Modes that it makes degenerate are given as one, at their mean, since the cell's shape and its k-points can split them, and can lower the point group too. Wavenumbers are harmonic unless they're called anharmonic, and are for each element's commonest isotope. Whether a mode shows in infrared absorption or Raman scattering isn't calculated. A light atom's force constants and own wavenumbers are with every other atom held, along its three principal axes, and aren't lines of a spectrum. Its quartiles are those of the wavenumbers among which its kinetic energy along that axis is shared once all atoms move. Inside the host's bands these are rough, since they rest mostly on the perfect crystal's force constants, and are no sharp lines. A small v is a vacancy.", "structure_in_r²SCAN": {"shape": "One Si lies between the sites, with 3 P at 2.29 Å and 3 Ga at 2.92 Å. One Te lies on a 4-fold site of P, with 3 Ga at 2.61 Å. A 4-fold site of Ga is empty, 1.28 Å from the Si and 2.13 Å from the Te. Those two atoms are 3.41 Å apart.", "point_group": "C3v", "atoms_Å": {"Si#1": "0.000 0.000 0.000", "P#2": "0.638 2.102 0.638", "P#3": "-2.102 -0.638 0.638", "P#4": "0.638 -0.638 -2.102", "Te#5": "-1.968 1.968 -1.968"}, "largest_force_left_eV/Å": 0.008}, "electrons_in_r²SCAN": {"net_spin_μB": 0, "least_gap_within_one_spin_at_the_k_point_eV": 1.31, "energies_of_other_net_spins_above_it_unrelaxed_with_64_sites_and_one_k_point_eV": {"2 μB": 1.18}}, "top_of_the_host's_phonon_bands_in_r²SCAN": "398 cm⁻¹, from the force constants of a perfect cell of 216 sites. Those lack the long-range field of the longest longitudinal optical waves, which may lie higher, or in a gap. Without that field a gap among the optical bands can also close, and a mode in it then isn't listed.", "local_modes": [{"r²SCAN_wavenumber_cm⁻¹": 462, "degeneracy": 2, "split_in_this_cell_into_cm⁻¹": [462, 462], "lies": "16% above the host's phonon bands", "shares_of_its_kinetic_energy": {"Si#1": 0.48, "P#3": 0.16, "P#2": 0.16, "P#4": 0.16}, "isotopes_in_r²SCAN": [{"change": "³⁰Si in place of ²⁸Si at Si#1", "wavenumber_cm⁻¹": 455, "shift_cm⁻¹": -7.4}], "by_method_with_64_sites_and_one_k_point_cm⁻¹": {"r²SCAN": 456, "HSE06": 464, "PBEsol": 441, "RPBE": 454}, "methods'_range_as_%_of_their_mean": 5.0}, {"r²SCAN_wavenumber_cm⁻¹": 320, "degeneracy": 2, "split_in_this_cell_into_cm⁻¹": [321, 320], "lies": "in the gap between the host's phonon bands, from 255 to 329 cm⁻¹", "motion": "It's mostly a motion of other atoms, with under a tenth of its kinetic energy on Si#1.", "shares_of_its_kinetic_energy": {"P#3": 0.18, "P#2": 0.18, "P#4": 0.17, "Si#1": 0.04}, "isotopes_in_r²SCAN": [{"change": "³⁰Si in place of ²⁸Si at Si#1", "wavenumber_cm⁻¹": 320, "shift_cm⁻¹": -0.5}], "by_method_with_64_sites_and_one_k_point_cm⁻¹": {"r²SCAN": 322, "HSE06": 326, "PBEsol": 310, "RPBE": 314}, "methods'_range_as_%_of_their_mean": 5.1}, {"r²SCAN_wavenumber_cm⁻¹": 310, "degeneracy": 1, "lies": "in the gap between the host's phonon bands, from 255 to 329 cm⁻¹", "motion": "It's mostly a motion of other atoms, with under a tenth of its kinetic energy on Si#1.", "shares_of_its_kinetic_energy": {"P#2": 0.22, "P#3": 0.22, "P#4": 0.22, "Si#1": 0.05}, "moves_for_a_longest_of_1": {"Si#1": "0.28 -0.30 0.30", "P#2": "0.70 0.24 0.67", "P#3": "-0.26 -0.69 0.68", "P#4": "0.70 -0.67 -0.24"}, "changes_of_bonds_with_those_moves": {"Si#1–P#4": 0.72, "Si#1–P#2": 0.72, "Si#1–P#3": 0.71}, "isotopes_in_r²SCAN": [{"change": "³⁰Si in place of ²⁸Si at Si#1", "wavenumber_cm⁻¹": 309, "shift_cm⁻¹": -0.5}], "by_method_with_64_sites_and_one_k_point_cm⁻¹": {"r²SCAN": 305, "HSE06": 309, "PBEsol": 290, "RPBE": 297}, "methods'_range_as_%_of_their_mean": 6.4}], "light_atoms_in_r²SCAN": [{"atom": "Si#1", "neighbours_Å": {"P#4": 2.287, "P#2": 2.287, "P#3": 2.287}, "principal_axes": [{"axis": "-0.31 -0.81 -0.50", "force_constant_eV/Å²": 13.3, "own_wavenumber_cm⁻¹": 359, "quartiles_cm⁻¹": [200, 360, 460]}, {"axis": "0.76 0.11 -0.64", "force_constant_eV/Å²": 13.2, "own_wavenumber_cm⁻¹": 359, "quartiles_cm⁻¹": [200, 360, 460]}, {"axis": "0.58 -0.58 0.58", "force_constant_eV/Å²": 4.88, "own_wavenumber_cm⁻¹": 218, "quartiles_cm⁻¹": [210, 210, 210]}]}], "bonds_by_method_with_64_sites_and_one_k_point_Å": {"mean from Si#1 to P#4, P#2 and P#3": {"r²SCAN": 2.298, "HSE06": 2.298, "PBEsol": 2.311, "RPBE": 2.304}}, "host_crystal": {"primitive_cell_Å": ["2.7260 -2.7260 0.0000", "-2.7260 0.0000 -2.7260", "2.7260 2.7260 0.0000"], "supercell_matrices": {"64 sites": [[-2, -4, -2], [-2, 0, 2], [-2, 0, -2]]}}, "run_times": ["r²SCAN relaxation, force constants and local modes, in VASP, in the small cell, on a 2×2×2 k-mesh (64 atoms): 8,276 s on 32 vCPUs (AMD EPYC).", "r²SCAN relaxation and displacements, in VASP, in the small cell (64 atoms): 973 s on 16 vCPUs (Intel Xeon).", "HSE06 relaxation and displacements, in VASP, in the small cell (64 atoms): 1,462 s on 32 vCPUs (AMD EPYC).", "PBEsol relaxation and displacements, in VASP, in the small cell (64 atoms): 589 s on 16 vCPUs (AMD EPYC).", "RPBE relaxation and displacements, in VASP, in the small cell (64 atoms): 442 s on 16 vCPUs (Intel Xeon).", "r²SCAN single point at another spin, in VASP, in the small cell (64 atoms): 210 s on 16 vCPUs (AMD EPYC)."]}